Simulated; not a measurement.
{"formula": "CuBeCr4S8", "space_group": "F-43m", "property": "orbital make-up of the electronic states", "method": {"name": "r²SCAN, with Löwdin's projections of the states", "program": "our DFT code", "known_error": "In our tests on 61 crystals, our DFT code and VASP agreed within 0.05 eV on a centre and 1 point on a share nine times in ten, but another choice of orbitals often changes a share by 10 to 60% of itself, and typically moves a centre by 0.1 eV, or by 0.3 for an early metal's d and 0.7 for a metal's p."}, "notes": ["Our DFT code projects the states on free atoms' orbitals, made orthogonal by Löwdin's method, and our own script averages over energy, so counts and shares are approximate.", "A shell's centre is the mean energy of the middle 80% of its filled states, over all its element's atoms, and its marks are the means around their 10% and 90% points. Its count includes its share of the bonds, so a formally empty shell has one too.", "Energies are from the Fermi level, and states are counted down to −12 eV, or −17 for Cr 3d and S 3p. A shell may have gaps between its marks, so its centre is a mean and needn't be a level. Weight in a distant band can pull a mark far out, and the centre too.", "Densities of states are of both spins, and are converged to about 5%, except beside narrow peaks and in dips. Those at the Fermi level are averaged over about 0.1 eV, so beside a steep edge they take in its tail.", "The rest of the states lies in shells that aren't named, such as most elements' outer s, or in no orbital, as between the atoms. Most metals' empty p shells aren't projected on, so their neighbours' counts and shares take in part of that weight.", "The remaining notes are on the crystal's structure and ground state.", "Without a U, r²SCAN can turn an insulating sulfide or selenide with moments into a metal, as r²SCAN did GaV₄S₈ in our tests, though most such metals had no gap in HSE06 either.", "r²SCAN can give a metal moments that are too large, or that the real one lacks, and can choose the wrong order."], "caution": "The crystal's structure or ground state is in some doubt; see the notes after the results.", "structure": {"cell": {"a": 9.778}, "sites": [["Cu", "4a", 0, 0, 0], ["Be", "4c", 0.25, 0.25, 0.25], ["Cr", "16e", 0.6256, 0.6256, 0.6256], ["S", "16e", 0.378, 0.378, 0.378], ["S", "16e", 0.8677, 0.8677, 0.8677]], "relaxed_in": "r²SCAN", "starting_structure": "a guess, made by putting other elements into another crystal's structure, and relaxing or resizing it with learned potentials"}, "values": {"filled_shells": {"Cu 3d": {"electrons_per_atom": 9.6, "centre_eV": -2.25, "lower_mark_eV": -4.1, "upper_mark_eV": -0.8}, "Cr 3d": {"electrons_per_atom": 4.7, "centre_eV": -2.34, "lower_mark_eV": -5.7, "upper_mark_eV": -0.8}, "S 3p": {"electrons_per_atom": 4.7, "centre_eV": -3.37, "lower_mark_eV": -5.4, "upper_mark_eV": -1.1}}, "states_at_the_fermi_level_per_eV_per_atom": 0.45, "mean_states_per_eV_per_atom_in_ranges_from_the_fermi_level": {"−1.5 to 0 eV": 0.72, "−0.3 to 0 eV": 0.31, "0 to 0.3 eV": 0.23, "0 to 1.5 eV": 0.069}, "shares_at_the_fermi_level_percent": {"S 3p": 59, "Cr 3d": 26, "Cu 3d": 12, "the rest": 4}, "states_at_the_fermi_level_per_eV_per_atom_of_its_element": {"Cu 3d": 0.75, "Cr 3d": 0.4, "S 3p": 0.46}}, "ground_state": {"method": "r²SCAN", "program": "our DFT code", "energy_above_hull_meV_per_atom": 13, "magnetic_order": "ferromagnetic", "kind_of_order_is_decided_in_this_method": false}, "notes_on_the_results": {"notes": ["Within 1.5 eV of the Fermi level the density of states, per eV and atom and averaged over about 0.1 eV, is highest (1.33) at −1.15 eV. Unaveraged, it is under 0.002, as in a gap or a very light band, from about +0.12 to +0.92 eV.", "The remaining notes are on the crystal's structure and ground state.", "The magnetic order is undecided, since the lowest states are too close to rank with confidence.", "The ground state's Fermi level lies about 0.1 eV below a gap of about 0.8 eV, with 1 hole between them for every 14 atoms."]}, "run_times": {"this_property": ["Our DFT code, r²SCAN single point with density of states (14 atoms, 7×7×7 k-mesh, 12×12×12 k-mesh for the density of states, spin-polarised): 25 s on 16 vCPUs (AMD EPYC)."]}}